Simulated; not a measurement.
{"material": "P-3m1 Ta₂C(0001) on P-3m1 HfS₂(0001)", "family": "metals on semiconductors and insulators", "design": {"substrate": "HfS2", "film": "Ta2C", "fit": 1}, "method": "One abrupt interface between two stoichiometric slabs in vacuum, at 0 K, with the film strained to the substrate. Indices are on the axes of each space group's standard setting. Each crystal was relaxed beforehand in r²SCAN+rVV10 in VASP. The learned potential PET-MAD ranked its faces and endings, and with D3 chose the arrangement, and but for magnetic metals and some other magnets set the film's thinning and inner displacements and each slab's far face, which DFT holds as they are. r²SCAN+rVV10 in our DFT code (PAW, 480 eV, dipole correction) relaxed up to 6 Å on each side of the interface, and the same atoms of each slab alone, for up to three pairs of endings. The values are those of the pair with the highest work of separation less the cost of its two cuts, which is the potential's less what the bare slabs gain in DFT. Band edges are those of the unstrained bulk crystals in HSE06, plus any spin–orbit shift from r²SCAN in VASP, lined up by the atoms' potentials in each slab's middle, and followed to the interface along any field there.", "check_against_measurements": {"summary": "The barriers were compared with published measurements on 249 pairs, whatever face was measured and with a pair's two barriers related by its measured gap, and were 0.45 eV off for electrons and 0.53 for holes (root mean square), with the largest misses on wide gaps. Their differences between two substrates under one metal beat predicting none, though for electrons only narrowly without the gaps of over 5 eV, but those between two metals on one substrate didn't: they were 0.44 eV off against 0.38, though 70% of those measured at 0.2 eV or more had the right sign. The works were compared with those of 62 pairs, mostly from liquid drops on ceramics or glass and then raised by 28% (the median by which the solid metals' calculated surface energies exceed their liquids' measured surface tensions), and were 0.76 J/m² too high on average, most of all on nitrides, SiC and diamond, and their differences were worse than predicting none (1.04 against 0.54 J/m²). The dipole is unchecked. Where two metals' barriers were calculated to differ by 0.65 eV or more, the measured difference was typically a third of that, so a ranking of metals is the calculation's, and may not hold in real contacts. The 25 electron barriers that were calculated at 0.6 eV or less, with 1.5 eV or more for holes, were 0.5 eV too low on average. About a fifth of the library was added after this comparison: most of its magnets, ordered alloys and semimetals, every crystal of over 24 atoms, and those with Pr, Nd or a noble gas. Eleven electron barriers with those metals, seven of them Cr's, were then 0.77 eV off, or 0.43 without Cr on BN, which was 2.2 eV too low. Three more were stopped unfinished.", "properties": {"electron barrier": {"bar": "missed, with an error in a change of substrate of 0.63 eV, against a bar of 0.40 and 1.31 for predicting no change", "least_change_taken_as_resolved": "0.65 eV"}, "hole barrier": {"bar": "missed, with an error in a change of substrate of 0.80 eV, against a bar of 0.40 and 1.71 for predicting no change", "least_change_taken_as_resolved": "0.8 eV"}}, "failed": {"a barrier's change between two metals on one substrate": "an error of 0.44 eV, against a bar of 0.40 and 0.38 for predicting no change", "work of separation": "an error in a change of 1.04 J/m², against a bar of 0.45 and 0.54 for predicting no change"}}, "known_limit": "Against measurements of liquid metals on crystals with a gap, this method's works of separation did worse than predicting no change. They are those of ideal, clean faces, and can be many times the measured ones, above all on diamond, SiC and nitrides.", "warnings": ["Nothing tests how far the two crystals would react in time, or whether this interface could be grown. Other faces, endings or oxygen contents can give very different values."], "caution": "Some of these results are doubtful; see the notes after them.", "substrate": {"formula": "HfS2", "space_group": "P-3m1", "lattice_lengths_A": [3.63, 3.63, 5.885], "face": "(0001)", "cells_in_the_ending": 1, "outer_planes_before_relaxing": "S, Hf at 1.4 Å, S at 2.9 Å", "on_the_relaxed_bare_face": "each element's outermost atom lies at a depth of 0.0 Å for S and 1.4 Å for Hf", "hse06_gap_eV": 1.85, "r2scan_rvv10_gap_without_spin_orbit_coupling_eV": 1.33, "spin_orbit_coupling_included": true, "bare_ionisation_energy_eV": 6.81, "bare_electron_affinity_eV": 4.96}, "film": {"formula": "Ta2C", "space_group": "P-3m1", "lattice_lengths_A": [3.103, 3.103, 4.935], "face": "(0001)", "cells_in_the_ending": 1, "outer_planes_before_relaxing": "Ta, C at 1.3 Å, Ta at 2.5 Å", "on_the_relaxed_bare_face": "each element's outermost atom lies at a depth of 0.0 Å for Ta and 1.2 Å for C", "note": "The lattice lengths are the unstrained crystal's, and the bare levels the strained film's.", "bare_work_function_eV": 5.04}, "fit": "4 cells of Ta₂C(0001) on 3 of HfS₂(0001), with [2-1-10] along [1-100], in 34.2 Å² and 72 atoms; the film is strained by +1.3% and +1.3% in the plane and −0.8% along its normal", "values": {"electron_barrier_eV": 0.25, "hole_barrier_eV": 1.59, "work_of_separation_J_per_m2": 1.87, "shortest_distance_across_A": 2.4, "interface_dipole_eV": -0.17}, "standard_errors": {"electron_barrier_eV": 0.2, "hole_barrier_eV": 0.2, "interface_dipole_eV": 0.2}, "definitions": {"electron_barrier_eV": "The substrate's conduction edge less the Fermi level.", "hole_barrier_eV": "The Fermi level less the substrate's valence edge.", "work_of_separation_J_per_m2": "The energy to part the interface into two relaxed slabs, with the film still strained.", "shortest_distance_across_A": "The shortest distance between an atom of the substrate and one of the film.", "interface_dipole_eV": "How far joining raises the film's levels against the substrate's, from where a common vacuum level puts them.", "standard_errors": "Rough allowances for tied endings, a field in a slab, charge in r²SCAN's bands or a semimetal's gap on the k-mesh. They aren't statistical, and leave out the method's own error."}, "search": ["the learned potential PET-MAD, with D3's dispersion, relaxed 32 placings, and has a work of separation of 2.39 J/m² for this one", "HfS₂ ends, before relaxing and in one cell of its face, in S, Hf at 1.4 Å, S at 2.9 Å", "Ta₂C ends, before relaxing and in one cell of its face, in Ta, C at 1.3 Å, Ta at 2.5 Å"], "other_endings": [], "bonding": "shortest distance across 2.40 Å (Ta–S, the film's atom first); contacts within 1.17 times their covalent radii and 0.7 Å of both atoms' shortest: Ta–S 20.4 per nm² at 2.40–2.67 Å", "structure": {"cell_A": [[0.0, 6.287, 0.0], [-5.445, -3.144, 0.0], [0.0, 0.0, 48.0]], "symbols": "S Hf S S Hf S S Hf S S Hf S S Hf S S Hf S S Hf S S Hf S S Hf S S Hf S S Hf S S Hf S Ta C Ta Ta C Ta Ta C Ta Ta C Ta Ta C Ta Ta C Ta Ta C Ta Ta C Ta Ta C Ta Ta C Ta Ta C Ta Ta C Ta", "substrate_atoms": 36, "positions_from_the_learned_potential_A": [[-1.82, 1.04, 6.64], [-3.64, -0.01, 8.07], [-3.63, 2.09, 9.51], [-1.81, 1.05, 12.52], [-3.63, 0.0, 13.95], [-3.63, 2.1, 15.39], [-1.81, 1.05, 18.4], [-3.63, 0.0, 19.84], [-3.63, 2.1, 21.28], [-1.8, 1.08, 24.19], [-3.55, 0.02, 25.58], [-3.64, 2.1, 27.24], [-3.63, 4.18, 6.64], [-0.01, 6.27, 8.07], [-0.0, 2.09, 9.51], [-3.63, -2.1, 12.52], [0.0, 0.0, 13.95], [-5.44, -1.05, 15.39], [-3.63, -2.1, 18.4], [0.0, 0.0, 19.84], [-5.44, -1.05, 21.28], [-3.67, -2.09, 24.18], [-0.04, 6.21, 25.58], [-0.01, 2.1, 26.87], [-0.0, 4.18, 6.64], [-1.82, 3.13, 8.07], [-1.82, 5.23, 9.51], [-0.0, 4.19, 12.52], [-1.81, 3.14, 13.95], [-1.81, 5.24, 15.39], [-0.0, 4.19, 18.4], [-1.81, 3.14, 19.84], [-1.81, 5.24, 21.28], [-5.44, 1.02, 24.18], [-1.88, 3.21, 25.58], [-1.82, -1.05, 27.28], [-4.54, 0.53, 41.36], [-0.91, 3.67, 40.12], [-0.0, 5.25, 38.91], [-4.55, 0.53, 36.49], [-0.92, 3.67, 35.26], [-0.01, 5.25, 34.02], [-4.55, 0.54, 31.6], [-0.92, 3.69, 30.36], [-0.0, 5.27, 29.14], [-4.54, -2.61, 41.36], [-0.91, 0.53, 40.12], [-0.0, 2.1, 38.91], [-4.55, -2.61, 36.49], [-0.92, 0.53, 35.26], [-0.01, 2.1, 34.02], [-4.54, 3.66, 31.6], [-0.93, 0.52, 30.36], [-0.01, 2.1, 29.25], [-1.82, 2.1, 41.36], [-3.64, 2.1, 40.12], [-2.73, 3.67, 38.91], [-1.82, 2.1, 36.49], [-3.64, 2.1, 35.26], [-2.73, 3.67, 34.02], [-1.84, 2.1, 31.6], [-3.64, 2.1, 30.4], [-2.72, 3.65, 29.14], [-1.82, -1.04, 41.36], [-3.64, -1.04, 40.12], [-2.73, 0.53, 38.91], [-1.82, -1.04, 36.49], [-3.64, -1.04, 35.26], [-2.73, 0.53, 34.02], [-1.83, -1.05, 31.61], [-3.63, -1.05, 30.36], [-2.76, 0.52, 29.14]], "relaxed_positions_A": [[-1.82, 1.04, 6.64], [-3.64, -0.01, 8.07], [-3.63, 2.09, 9.51], [-1.81, 1.05, 12.52], [-3.63, 0.0, 13.95], [-3.63, 2.1, 15.39], [-1.81, 1.05, 18.4], [-3.63, 0.0, 19.84], [-3.63, 2.1, 21.28], [-1.8, 1.1, 24.19], [-3.54, 0.01, 25.59], [-3.64, 2.09, 27.23], [-3.63, 4.18, 6.64], [-0.01, 6.27, 8.07], [-0.0, 2.09, 9.51], [-3.63, -2.1, 12.52], [0.0, 0.0, 13.95], [-5.44, -1.05, 15.39], [-3.63, -2.1, 18.4], [0.0, 0.0, 19.84], [-5.44, -1.05, 21.28], [-3.68, -2.11, 24.19], [-0.05, 6.2, 25.6], [0.01, 2.09, 26.88], [-0.0, 4.18, 6.64], [-1.82, 3.13, 8.07], [-1.82, 5.23, 9.51], [0.0, 4.19, 12.52], [-1.81, 3.14, 13.95], [-1.81, 5.24, 15.39], [0.0, 4.19, 18.4], [-1.81, 3.14, 19.84], [-1.81, 5.24, 21.28], [-5.42, 1.01, 24.19], [-1.87, 3.23, 25.62], [-1.83, -1.04, 27.29], [-4.54, 0.53, 41.42], [-0.91, 3.67, 40.18], [-0.0, 5.24, 38.97], [-4.55, 0.53, 36.55], [-0.92, 3.67, 35.32], [-0.01, 5.24, 34.08], [-4.55, 0.54, 31.65], [-0.92, 3.68, 30.42], [-0.01, 5.28, 29.19], [-4.54, -2.62, 41.42], [-0.91, 0.53, 40.18], [-0.0, 2.1, 38.97], [-4.55, -2.61, 36.55], [-0.92, 0.53, 35.32], [-0.01, 2.1, 34.08], [-4.54, 3.67, 31.65], [-0.93, 0.52, 30.42], [-0.01, 2.1, 29.27], [-1.82, 2.1, 41.42], [-3.63, 2.1, 40.18], [-2.73, 3.67, 38.97], [-1.82, 2.1, 36.55], [-3.64, 2.1, 35.32], [-2.73, 3.67, 34.08], [-1.83, 2.09, 31.65], [-3.64, 2.1, 30.44], [-2.71, 3.64, 29.19], [-1.82, -1.04, 41.42], [-3.63, -1.04, 40.18], [-2.73, 0.53, 38.97], [-1.82, -1.04, 36.55], [-3.64, -1.04, 35.32], [-2.73, 0.53, 34.08], [-1.83, -1.04, 31.66], [-3.63, -1.05, 30.42], [-2.77, 0.51, 29.2]], "largest_force_eV_per_A": 0.027}, "notes_on_the_results": {"warnings": ["The Fermi level has reached r²SCAN's own conduction band, whose carriers hold it back, so the barriers are less sure. The edges are read just behind the relaxed atoms."]}, "run_times": ["structure search with the learned potential PET-MAD and D3 (72 atoms): 95 s on 16 vCPUs (AMD EPYC).", "r²SCAN+rVV10 potentials and edges of a bulk crystal in our DFT code (3 atoms): 5 s on 16 vCPUs (AMD EPYC).", "HSE06 band edges of a bulk crystal in our DFT code (3 atoms): 8 s on 16 vCPUs (AMD EPYC).", "r²SCAN+rVV10 relaxation of a slab in our DFT code, 3 runs (36 to 72 atoms): 23 to 255 s each on 16 vCPUs (AMD EPYC, Intel Xeon).", "r²SCAN+rVV10 single point of a slab in our DFT code, 3 runs (36 to 72 atoms): 26 to 234 s each on 16 vCPUs (AMD EPYC, Intel Xeon)."]}